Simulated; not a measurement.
{"subject": "Diffusion of Cu's own atoms along the coincidence interface of Cu(111) with two sheets of 2H-MoS2", "series": ["Solutes and the host's own atoms diffusing along the coincidence interface of Cu(111) with two sheets of 2H-MoS2, in which the moving element changes", "Diffusion of the host's own atoms along interfaces of Cu (fcc), in which the liner or cap changes"], "method": "Plane-wave PAW r²SCAN+rVV10, at a cutoff of 450 eV, with no spin–orbit coupling, zero-point energy, tunnelling or entropy. The periodic cell has 186 sites and one defect, 11.0 Å from its images. Its size is fixed, as are the atoms at its second interface, 12.5 Å away through the Cu and 11.8 Å on the other side. The sheets were kept from sliding as a whole. The perfect crystal's cell has 108 sites, and meshes that are about as dense. A learned potential proposed the defect's forms and the hops between them, some of several atoms at once, from 4.5 Å into the Cu, where heights are negative, to 1.0 Å beyond the interface. An optimiser of ours then relaxed on r²SCAN+rVV10's forces the forms that might be lowest, and the forms and saddles of the lowest routes, aiming at 0.03 eV/Å, on 4 k-points and with a Gaussian smearing of 0.25 eV. Those runs had no spin. Hops in which atoms pass from site to site in a ring round the cell were left out. Each relaxed hop was traced from end to end, in steps that move no atom by more than about 1 Å, so a short one may have no points but its ends and its top. No frequencies were calculated. Each energy is a single point on 24 k-points, with a search for lower electronic states, extrapolated from a smearing of 0.15 eV. There the program solves a few k-points and interpolates to the rest, and the search's trials take a coarser mesh. The other methods are such single points on r²SCAN+rVV10's deciding structures, on 24 k-points, scaled to their own volume of Cu: rev-vdW-DF2 (360 eV, lengths × 1.0138) and RPBE+D4 (360 eV, lengths × 0.998). Lengths, charges and moments are r²SCAN+rVV10's. A route is a chain of hops that carries the defect on without end, at least partly along the named direction, and its migration barrier is its highest point over that defect's lowest form. An activation energy adds the cost of forming that defect, with the host's atoms taken from or given to the perfect crystal.", "known_errors": "In random cases without a gap, a second search, twice as hard and on another potential, changed the easiest direction's value by 0.03 eV on average (2% of the mean value), and by over 0.1 eV in 4 of 32, and the other direction's by 0.02 eV on average (1% of the mean value), and by over 0.1 eV in 3 of 32. In tests, mostly of metals' grain boundaries, a new search in a cell of about twice the area changed the easiest direction's value by 0.15 eV on average (8% of the mean value), and by over 0.1 eV in 7 of 12, and the other direction's by 0.13 eV on average (6% of the mean value), and by over 0.1 eV in 3 of 11. One ordered boundary or interface at 0 K isn't a real one, which is more disordered and has many routes.", "lab_check": "This sort missed its lab check, of activation energies along wires' interfaces. Differences between liners or caps were off by 0.39 eV, or 128% of their measured size. Real liners and caps are often amorphous, and ours are crystals.", "clean_interface": {"method": "r²SCAN+rVV10", "surface_cells_of_wire_and_partner": [19, 12], "angle_between_their_shortest_lattice_vectors_deg": 6.6, "wire_strain_percent": 0, "partner_principal_strains_percent": [-0.2, -0.2], "wire_thickness_A": 12.5, "partner_thickness_A": 11.7, "wire_atoms_in_a_full_layer": 19, "wire_atoms_added_at_the_interface": 0, "wires_outer_layers": [{"atoms": 19, "spacing_from_the_partners_first_layer_A": 2.32}], "pairs_across_the_interface": {"Cu-Mo": {"shortest_A": 3.98}, "Cu-S": {"shortest_A": 2.3, "within_2.84_A": {"pairs_per_nm2": 17.3, "mean_A": 2.55}}}, "work_of_separation_J_m2": 1.04, "work_of_parting_one_layer_within_the_wire_J_m2": 3.53, "found_by": "learned potentials' searches over translations and the number of the wire's atoms, with the lowest forms relaxed in r²SCAN+rVV10. The orientation and termination were chosen, and the interface was kept sharp."}, "in_the_perfect_crystal": [{"defect": "the Cu vacancy", "searched": {"PET-MAD": {"starts": 5, "forms": 1, "paths": 1}, "r²SCAN+rVV10": {"forms": 1, "paths": 1}}, "forms": [{"form": "A", "emptiest_Cu_site_before_it_was_emptied": {"neighbours_A": {"Cu": [2.52, 2.52, 2.52, 2.52, 2.52, 2.52, 2.52, 2.52, 2.52, 2.52, 2.52, 2.52]}, "next_atom_beyond_those_A": 3.56, "Voronoi_volume_A3": 11.3}, "nearest_atom_to_that_site_now_A": 2.48, "over_the_lowest_form_eV": {"r²SCAN+rVV10": 0.0}}], "formation_energy_eV": {"r²SCAN+rVV10": 1.26, "rev-vdW-DF2": 1.12, "RPBE+D4": 1.71}, "main_hops": [{"hop": 1, "between_forms": ["A", "A"], "atoms_that_move_A": [["Cu", 2.46]], "Cu_at_the_top": {"neighbours_A": {"Cu": [2.32, 2.33, 2.33, 2.33, 2.7, 2.7, 2.7, 2.71]}, "next_atom_beyond_those_A": 3.29, "Voronoi_volume_A3": 14.1, "Bader_charge_e": 0.09}, "top_over_its_two_ends_eV": {"r²SCAN+rVV10": [0.83, 0.83]}, "top_over_the_lowest_form_eV": {"r²SCAN+rVV10": 0.83}}], "lowest_route_in_any_direction": {"hops_in_a_repeat": 1, "repeat_A": 2.52, "highest_hop": 1, "migration_barrier_eV": {"r²SCAN+rVV10": 0.83, "rev-vdW-DF2": 0.72, "RPBE+D4": 0.82}}}, {"defect": "the Cu interstitial", "searched": {"PET-MAD": {"starts": 36, "forms": 2, "paths": 501}, "r²SCAN+rVV10": {"forms": 1, "paths": 1, "further_tops_looked_at": 6}}, "forms": [{"form": "A", "Cu_atom_farthest_off_a_site": {"neighbours_A": {"Cu": [2.09, 2.22, 2.22, 2.22, 2.22, 2.49, 2.62, 2.62, 2.63, 2.63]}, "next_atom_beyond_those_A": 3.6, "Voronoi_volume_A3": 9.9, "from_the_nearest_Cu_site_A": 1.05, "Bader_charge_e": -0.12}, "host_atoms_well_off_their_sites": 2, "over_the_lowest_form_eV": {"r²SCAN+rVV10": 0.0}}], "formation_energy_eV": {"r²SCAN+rVV10": 3.66, "rev-vdW-DF2": 3.24, "RPBE+D4": 3.99}, "main_hops": [{"hop": 1, "between_forms": ["A", "A"], "atoms_that_move_A": [["Cu", 1.7], ["Cu", 1.7], ["Cu", 1.01], ["Cu", 1.01]], "Cu_at_the_top": {"neighbours_A": {"Cu": [2.13, 2.24, 2.28, 2.28, 2.33, 2.5, 2.5, 2.62, 2.62]}, "next_atom_beyond_those_A": 2.87, "Voronoi_volume_A3": 10.5, "Bader_charge_e": -0.07}, "top_over_its_two_ends_eV": {"r²SCAN+rVV10": [0.14, 0.14]}, "top_over_the_lowest_form_eV": {"r²SCAN+rVV10": 0.14}}], "lowest_route_in_any_direction": {"hops_in_a_repeat": 2, "repeat_A": 7.12, "highest_hop": 1, "migration_barrier_eV": {"r²SCAN+rVV10": 0.14, "rev-vdW-DF2": 0.12, "RPBE+D4": 0.16}}}], "at_the_interface": [{"defect": "the Cu vacancy", "searched": {"PET-MAD": {"starts": 46, "forms": 14, "paths": 58}, "r²SCAN+rVV10": {"forms": 8, "paths": 3, "further_tops_looked_at": 1}}, "forms": [{"form": "A", "emptiest_Cu_site_before_it_was_emptied": {"height_A": -1.28, "neighbours_A": {"Cu": [2.46, 2.46, 2.46, 2.48, 2.48, 2.48, 2.5, 2.5, 2.5]}, "next_atom_beyond_those_A": 3.04, "Voronoi_volume_A3": 12.6}, "nearest_atom_to_that_site_now_A": 2.39, "over_the_lowest_form_eV": {"r²SCAN+rVV10": 0.0}}, {"form": "B", "emptiest_Cu_site_before_it_was_emptied": {"height_A": -1.23, "neighbours_A": {"Cu": [2.44, 2.46, 2.46, 2.48, 2.49, 2.5, 2.53, 2.53, 2.54], "S": [2.81, 2.95]}, "next_atom_beyond_those_A": 3.48, "Voronoi_volume_A3": 12.6}, "nearest_atom_to_that_site_now_A": 2.33, "over_the_lowest_form_eV": {"r²SCAN+rVV10": 0.07}}, {"form": "C", "emptiest_Cu_site_before_it_was_emptied": {"height_A": -1.21, "neighbours_A": {"Cu": [2.45, 2.47, 2.47, 2.48, 2.48, 2.52, 2.52, 2.52, 2.53]}, "next_atom_beyond_those_A": 2.79, "Voronoi_volume_A3": 12.6}, "nearest_atom_to_that_site_now_A": 2.34, "over_the_lowest_form_eV": {"r²SCAN+rVV10": 0.11}}, {"form": "D", "emptiest_Cu_site_before_it_was_emptied": {"height_A": -1.15, "neighbours_A": {"Cu": [2.44, 2.48, 2.49, 2.52, 2.53, 2.53, 2.53, 2.54, 2.55], "S": [2.5]}, "next_atom_beyond_those_A": 3.26, "Voronoi_volume_A3": 12.5}, "nearest_atom_to_that_site_now_A": 2.15, "over_the_lowest_form_eV": {"r²SCAN+rVV10": 0.2}}, {"form": "E", "emptiest_Cu_site_before_it_was_emptied": {"height_A": -1.15, "neighbours_A": {"Cu": [2.45, 2.48, 2.5, 2.51, 2.52, 2.52, 2.54, 2.54, 2.57], "S": [2.49]}, "next_atom_beyond_those_A": 3.21, "Voronoi_volume_A3": 12.5}, "nearest_atom_to_that_site_now_A": 2.2, "over_the_lowest_form_eV": {"r²SCAN+rVV10": 0.23}}, {"form": "F", "emptiest_Cu_site_before_it_was_emptied": {"height_A": -1.1, "neighbours_A": {"S": [2.38], "Cu": [2.46, 2.51, 2.52, 2.52, 2.53, 2.54, 2.54, 2.56, 2.57]}, "next_atom_beyond_those_A": 3.35, "Voronoi_volume_A3": 12.5}, "nearest_atom_to_that_site_now_A": 2.06, "over_the_lowest_form_eV": {"r²SCAN+rVV10": 0.37}}, {"form": "G", "emptiest_Cu_site_before_it_was_emptied": {"height_A": -1.06, "neighbours_A": {"S": [2.3], "Cu": [2.51, 2.52, 2.53, 2.54, 2.54, 2.55, 2.56, 2.58, 2.58]}, "next_atom_beyond_those_A": 3.55, "Voronoi_volume_A3": 12.4}, "nearest_atom_to_that_site_now_A": 2.24, "over_the_lowest_form_eV": {"r²SCAN+rVV10": 0.65}}, {"form": "H", "emptiest_Cu_site_before_it_was_emptied": {"height_A": -3.26, "neighbours_A": {"Cu": [2.46, 2.48, 2.49, 2.49, 2.49, 2.5, 2.51, 2.52, 2.52, 2.52, 2.52, 2.53]}, "next_atom_beyond_those_A": 3.51, "Voronoi_volume_A3": 11.1}, "nearest_atom_to_that_site_now_A": 2.28, "over_the_lowest_form_eV": {"r²SCAN+rVV10": 0.65}}], "formation_energy_eV": {"r²SCAN+rVV10": 0.38, "rev-vdW-DF2": 0.42, "RPBE+D4": 0.72}, "main_hops": [{"hop": 1, "between_forms": ["A", "B"], "atoms_that_move_A": [["Cu", 2.41]], "Cu_at_the_top": {"height_A": -1.14, "neighbours_A": {"Cu": [2.31, 2.33, 2.34, 2.67, 2.68], "S": [2.44]}, "next_atom_beyond_those_A": 3.03, "Voronoi_volume_A3": 15.7, "Bader_charge_e": 0.17}, "top_over_its_two_ends_eV": {"r²SCAN+rVV10": [0.64, 0.57]}, "top_over_the_lowest_form_eV": {"r²SCAN+rVV10": 0.64}}, {"hop": 2, "between_forms": ["C", "C"], "atoms_that_move_A": [["Cu", 2.48]], "Cu_at_the_top": {"height_A": -1.11, "neighbours_A": {"Cu": [2.28, 2.33, 2.39, 2.68, 2.69], "S": [2.36]}, "next_atom_beyond_those_A": 3.22, "Voronoi_volume_A3": 15.8, "Bader_charge_e": 0.18}, "top_over_its_two_ends_eV": {"r²SCAN+rVV10": [0.66, 0.66]}, "top_over_the_lowest_form_eV": {"r²SCAN+rVV10": 0.77}}, {"hop": 3, "between_forms": ["C", "B"], "atoms_that_move_A": [["Cu", 2.55]], "Cu_at_the_top": {"height_A": -1.12, "neighbours_A": {"Cu": [2.28, 2.33, 2.36, 2.66, 2.68], "S": [2.59, 2.84]}, "next_atom_beyond_those_A": 3.16, "Voronoi_volume_A3": 15.8, "Bader_charge_e": 0.17}, "top_over_its_two_ends_eV": {"r²SCAN+rVV10": [0.7, 0.74]}, "top_over_the_lowest_form_eV": {"r²SCAN+rVV10": 0.81}}], "lowest_route_along_[-101]": {"hops_in_a_repeat": 5, "repeat_A": {"[-101]": 1.26, "[1-21]": 10.9}, "highest_hop": 3, "migration_barrier_eV": {"r²SCAN+rVV10": 0.81, "rev-vdW-DF2": 0.73, "RPBE+D4": 0.8}}, "lowest_route_along_[1-21]": {"hops_in_a_repeat": 5, "repeat_A": {"[-101]": 1.26, "[1-21]": 10.9}, "highest_hop": 3, "migration_barrier_eV": {"r²SCAN+rVV10": 0.81, "rev-vdW-DF2": 0.73, "RPBE+D4": 0.8}}}, {"defect": "the Cu interstitial", "searched": {"PET-MAD": {"starts": 161, "forms": 11, "paths": 212}, "r²SCAN+rVV10": {"forms": 9, "paths": 4, "further_tops_looked_at": 6}}, "forms": [{"form": "A", "Cu_atom_farthest_off_a_site": {"height_A": 0.29, "neighbours_A": {"S": [2.2, 2.2, 2.2], "Cu": [2.31, 2.31, 2.31], "Mo": [2.57]}, "next_atom_beyond_those_A": 3.17, "Voronoi_volume_A3": 11.3, "from_the_nearest_Cu_site_A": 2.09, "Bader_charge_e": 0.28}, "host_atoms_well_off_their_sites": 1, "over_the_lowest_form_eV": {"r²SCAN+rVV10": 0.0}}, {"form": "B", "Cu_atom_farthest_off_a_site": {"height_A": 0.27, "neighbours_A": {"S": [2.16, 2.22, 2.23], "Cu": [2.21, 2.41, 2.41], "Mo": [2.59]}, "next_atom_beyond_those_A": 2.95, "Voronoi_volume_A3": 11.5, "from_the_nearest_Cu_site_A": 1.71, "Bader_charge_e": 0.28}, "host_atoms_well_off_their_sites": 1, "over_the_lowest_form_eV": {"r²SCAN+rVV10": 0.15}}, {"form": "C", "Cu_atom_farthest_off_a_site": {"height_A": 0.27, "neighbours_A": {"S": [2.19, 2.19, 2.21], "Cu": [2.26, 2.27, 2.5, 2.65], "Mo": [2.6]}, "next_atom_beyond_those_A": 3.51, "Voronoi_volume_A3": 11.3, "from_the_nearest_Cu_site_A": 1.89, "Bader_charge_e": 0.27}, "host_atoms_well_off_their_sites": 1, "over_the_lowest_form_eV": {"r²SCAN+rVV10": 0.19}}, {"form": "D", "Cu_atom_farthest_off_a_site": {"height_A": 0.37, "neighbours_A": {"S": [2.16, 2.17, 2.2], "Cu": [2.3, 2.37, 2.43]}, "next_atom_beyond_those_A": 3.0, "Voronoi_volume_A3": 11.8, "from_the_nearest_Cu_site_A": 1.95, "Bader_charge_e": 0.34}, "host_atoms_well_off_their_sites": 1, "over_the_lowest_form_eV": {"r²SCAN+rVV10": 0.29}}, {"form": "E", "Cu_atom_farthest_off_a_site": {"height_A": 0.28, "neighbours_A": {"S": [2.17, 2.18, 2.23], "Cu": [2.18, 2.45, 2.45], "Mo": [2.6]}, "next_atom_beyond_those_A": 2.96, "Voronoi_volume_A3": 11.6, "from_the_nearest_Cu_site_A": 1.68, "Bader_charge_e": 0.28}, "host_atoms_well_off_their_sites": 1, "over_the_lowest_form_eV": {"r²SCAN+rVV10": 0.37}}, {"form": "F", "Cu_atom_farthest_off_a_site": {"height_A": 0.26, "neighbours_A": {"Cu": [2.15], "S": [2.19, 2.2, 2.21]}, "next_atom_beyond_those_A": 2.59, "Voronoi_volume_A3": 12.1, "from_the_nearest_Cu_site_A": 1.54, "Bader_charge_e": 0.33}, "host_atoms_well_off_their_sites": 1, "over_the_lowest_form_eV": {"r²SCAN+rVV10": 0.38}}, {"form": "G", "Cu_atom_farthest_off_a_site": {"height_A": 0.36, "neighbours_A": {"S": [2.13, 2.2, 2.2], "Cu": [2.24, 2.39, 2.55]}, "next_atom_beyond_those_A": 2.76, "Voronoi_volume_A3": 11.9, "from_the_nearest_Cu_site_A": 1.79, "Bader_charge_e": 0.34}, "host_atoms_well_off_their_sites": 1, "over_the_lowest_form_eV": {"r²SCAN+rVV10": 0.53}}, {"form": "H", "Cu_atom_farthest_off_a_site": {"height_A": 0.3, "neighbours_A": {"S": [2.18, 2.18, 2.18], "Cu": [2.29, 2.29, 2.29], "Mo": [2.61]}, "next_atom_beyond_those_A": 3.22, "Voronoi_volume_A3": 11.3, "from_the_nearest_Cu_site_A": 2.02, "Bader_charge_e": 0.26}, "host_atoms_well_off_their_sites": 1, "over_the_lowest_form_eV": {"r²SCAN+rVV10": 0.53}}, {"form": "I", "Cu_atom_farthest_off_a_site": {"height_A": 0.38, "neighbours_A": {"S": [2.12, 2.18, 2.21], "Cu": [2.2]}, "next_atom_beyond_those_A": 2.52, "Voronoi_volume_A3": 12.2, "from_the_nearest_Cu_site_A": 1.67, "Bader_charge_e": 0.36}, "host_atoms_well_off_their_sites": 1, "over_the_lowest_form_eV": {"r²SCAN+rVV10": 0.69}}], "formation_energy_eV": {"r²SCAN+rVV10": 1.54, "rev-vdW-DF2": 1.3, "RPBE+D4": 1.6}, "main_hops": [{"hop": 1, "between_forms": ["D", "F"], "atoms_that_move_A": [["Cu", 1.84]], "Cu_at_the_top": {"height_A": 0.16, "neighbours_A": {"S": [2.11, 2.11], "Cu": [2.19, 2.36, 2.4]}, "next_atom_beyond_those_A": 2.8, "Voronoi_volume_A3": 12.1, "Bader_charge_e": 0.28}, "top_over_its_two_ends_eV": {"r²SCAN+rVV10": [0.31, 0.22]}, "top_over_the_lowest_form_eV": {"r²SCAN+rVV10": 0.6}}, {"hop": 2, "between_forms": ["B", "I"], "atoms_that_move_A": [["Cu", 1.71]], "Cu_at_the_top": {"height_A": 0.23, "neighbours_A": {"S": [2.09, 2.13, 2.59], "Cu": [2.18, 2.39, 2.48]}, "next_atom_beyond_those_A": 2.68, "Voronoi_volume_A3": 12.0, "Bader_charge_e": 0.31}, "top_over_its_two_ends_eV": {"r²SCAN+rVV10": [0.62, 0.08]}, "top_over_the_lowest_form_eV": {"r²SCAN+rVV10": 0.77}}, {"hop": 3, "between_forms": ["D", "B"], "atoms_that_move_A": [["Cu", 1.93]], "Cu_at_the_top": {"height_A": 0.19, "neighbours_A": {"S": [2.11, 2.11], "Cu": [2.13]}, "next_atom_beyond_those_A": 2.63, "Voronoi_volume_A3": 12.4, "Bader_charge_e": 0.31}, "top_over_its_two_ends_eV": {"r²SCAN+rVV10": [0.59, 0.72]}, "top_over_the_lowest_form_eV": {"r²SCAN+rVV10": 0.87}}, {"hop": 4, "between_forms": ["I", "A"], "atoms_that_move_A": [["Cu", 1.92]], "Cu_at_the_top": {"height_A": 0.26, "neighbours_A": {"S": [2.08, 2.14], "Cu": [2.14]}, "next_atom_beyond_those_A": 2.56, "Voronoi_volume_A3": 12.4, "Bader_charge_e": 0.34}, "top_over_its_two_ends_eV": {"r²SCAN+rVV10": [0.3, 0.99]}, "top_over_the_lowest_form_eV": {"r²SCAN+rVV10": 0.99}}], "lowest_route_along_[-101]": {"hops_in_a_repeat": 8, "repeat_A": {"[-101]": 10.07, "[1-21]": 4.36}, "highest_hop": 4, "migration_barrier_eV": {"r²SCAN+rVV10": 0.99, "rev-vdW-DF2": 0.9, "RPBE+D4": 0.93}}, "lowest_route_along_[1-21]": {"hops_in_a_repeat": 8, "repeat_A": {"[-101]": 10.07, "[1-21]": 4.36}, "highest_hop": 4, "migration_barrier_eV": {"r²SCAN+rVV10": 0.99, "rev-vdW-DF2": 0.9, "RPBE+D4": 0.93}}}], "result": {"in the perfect crystal": {"carried_in_r²SCAN+rVV10_by": "the Cu vacancy", "activation_energy_eV": {"r²SCAN+rVV10": 2.09, "rev-vdW-DF2": 1.84, "RPBE+D4": 2.53}}, "along [-101]": {"carried_in_r²SCAN+rVV10_by": "the Cu vacancy", "activation_energy_eV": {"r²SCAN+rVV10": 1.19, "rev-vdW-DF2": 1.14, "RPBE+D4": 1.52}}, "along [1-21]": {"carried_in_r²SCAN+rVV10_by": "the Cu vacancy", "activation_energy_eV": {"r²SCAN+rVV10": 1.19, "rev-vdW-DF2": 1.14, "RPBE+D4": 1.52}}, "easiest_direction_less_the_perfect_crystal_eV": {"r²SCAN+rVV10": -0.9, "rev-vdW-DF2": -0.7, "RPBE+D4": -1.0}, "agreement": "The methods agree on the sign. In r²SCAN+rVV10, rev-vdW-DF2 and RPBE+D4 the activation energy is lower along the interface. They span 0.30 eV, or 30% of the largest.", "log10_rates": {"about": "The common logarithm of (kT/h) exp(−E/kT), per second, with that activation energy as E. The prefactor is assumed, and entropies and correlation are left out, so it may be off by a few powers of ten.", "at_100_C": {"easiest direction": {"r²SCAN+rVV10": -3.2, "rev-vdW-DF2": -2.5, "RPBE+D4": -7.6, "spread": 5.1}, "perfect crystal": {"r²SCAN+rVV10": -15.3, "rev-vdW-DF2": -12.0, "RPBE+D4": -21.3, "spread": 9.3}}, "at_400_C": {"easiest direction": {"r²SCAN+rVV10": 4.2, "rev-vdW-DF2": 4.6, "RPBE+D4": 1.8, "spread": 2.8}, "perfect crystal": {"r²SCAN+rVV10": -2.5, "rev-vdW-DF2": -0.6, "RPBE+D4": -5.8, "spread": 5.2}}}}, "structures": {"of": "the Cu vacancy, at the interface, relaxed in r²SCAN+rVV10", "cell_A": [[-10.0695, 4.3602, 0.0], [1.2587, -10.9005, 0.0], [0.0, 0.0, 24.2559]], "interface_at_z_A": 12.13, "symbols": "S S S S S S S S S S S S Cu Cu Cu Cu Cu Cu Cu Cu Cu Cu Cu Cu Cu Cu Cu Cu Cu Cu Cu S S S S S S S S S S S S Mo Mo Mo Mo Mo Mo Mo Mo Mo Mo Mo Mo S S S S S S S S S S S S S S S S S S S S S S S S Mo Mo Mo Mo Mo Mo Mo Mo Mo Mo Mo Mo Cu Cu Cu Cu Cu Cu Cu Cu Cu Cu Cu Cu Cu Cu Cu Cu Cu Cu Cu Cu Cu Cu Cu Cu Cu Cu Cu Cu Cu Cu Cu Cu Cu Cu Cu Cu Cu Cu Cu Cu Cu Cu Cu Cu Cu Cu Cu Cu Cu Cu Cu Cu Cu Cu Cu Cu Cu Cu Cu Cu Cu Cu Cu Cu Cu Cu Cu Cu Cu Cu Cu Cu Cu Cu Cu Cu Cu Cu Cu Cu Cu Cu Cu Cu Cu Cu Cu Cu Cu Cu Cu Cu Cu Cu", "lowest_form_A": [[8.03, 0.02, 22.65], [7.43, 5.4, 22.65], [6.18, 2.54, 22.6], [4.92, -0.33, 22.66], [6.81, -2.91, 22.71], [4.33, 5.06, 22.66], [3.08, 2.19, 22.65], [2.4, 7.62, 22.72], [1.15, 4.72, 22.71], [-0.12, 1.81, 22.71], [1.77, -0.74, 22.71], [-0.78, 7.24, 22.66], [6.22, -1.84, 0.75], [4.94, 0.29, 0.67], [3.61, 2.48, 0.67], [9.93, -3.97, 0.81], [8.74, -1.82, 0.81], [7.51, 0.34, 0.67], [6.18, 2.54, 0.63], [4.85, 4.73, 0.67], [3.63, 6.9, 0.78], [2.38, 0.31, 0.76], [1.13, 2.5, 0.81], [-0.06, 4.72, 0.76], [8.74, 2.59, 0.67], [7.41, 4.79, 0.67], [6.15, 6.94, 0.76], [2.37, 4.69, 0.75], [1.16, 6.92, 0.78], [-0.12, 9.12, 0.75], [2.41, 9.05, 0.78], [8.26, -1.81, 13.21], [7.63, 3.6, 13.3], [6.38, 0.75, 13.3], [5.13, -2.16, 13.18], [5.79, 6.12, 13.25], [4.54, 3.25, 13.3], [3.27, 0.4, 13.25], [2.64, 5.79, 13.18], [1.38, 2.91, 13.21], [0.1, -0.03, 13.21], [0.71, 8.34, 13.18], [-0.58, 5.44, 13.25], [8.06, -0.02, 14.85], [7.45, 5.44, 14.85], [6.18, 2.54, 14.9], [4.92, -0.37, 14.83], [6.81, -2.92, 14.8], [4.3, 5.08, 14.83], [3.04, 2.18, 14.85], [2.4, 7.62, 14.76], [1.14, 4.72, 14.8], [-0.11, 1.81, 14.8], [1.78, -0.73, 14.8], [-0.74, 7.25, 14.83], [8.28, -1.85, 16.37], [7.68, 3.63, 16.42], [6.39, 0.69, 16.42], [5.12, -2.21, 16.34], [5.76, 6.18, 16.38], [4.48, 3.28, 16.42], [3.23, 0.35, 16.38], [2.6, 5.82, 16.34], [1.33, 2.91, 16.37], [0.12, 0.0, 16.37], [0.75, 8.35, 16.34], [-0.52, 5.44, 16.38], [8.08, -0.03, 19.52], [7.45, 5.46, 19.52], [6.18, 2.54, 19.47], [4.9, -0.39, 19.52], [6.8, -2.9, 19.55], [4.29, 5.11, 19.52], [3.01, 2.17, 19.52], [2.4, 7.62, 19.56], [1.16, 4.71, 19.55], [-0.12, 1.81, 19.56], [1.76, -0.75, 19.55], [-0.72, 7.25, 19.52], [8.27, -1.82, 21.11], [7.65, 3.62, 21.04], [6.38, 0.72, 21.04], [5.12, -2.18, 21.11], [5.76, 6.17, 21.09], [4.51, 3.27, 21.04], [3.24, 0.36, 21.09], [2.62, 5.81, 21.11], [1.36, 2.9, 21.11], [0.1, -0.01, 21.11], [0.72, 8.34, 21.11], [-0.53, 5.44, 21.08], [7.45, -2.54, 2.81], [6.2, -0.36, 2.74], [4.93, 1.8, 2.7], [1.13, -0.36, 2.81], [-0.12, 1.81, 2.85], [8.71, -0.36, 2.79], [7.44, 1.82, 2.69], [6.17, 3.99, 2.7], [4.92, 6.16, 2.77], [3.68, -0.37, 2.77], [2.41, 1.79, 2.79], [1.14, 3.98, 2.81], [-0.12, 6.18, 2.77], [8.67, 4.0, 2.74], [7.42, 6.17, 2.79], [3.66, 3.96, 2.74], [2.4, 6.16, 2.79], [1.13, 8.36, 2.79], [3.68, 8.35, 2.79], [4.93, -1.09, 4.82], [3.68, 1.09, 4.82], [2.41, 3.26, 4.83], [8.69, -3.29, 4.86], [7.43, -1.09, 4.83], [6.18, 1.09, 4.79], [4.93, 3.25, 4.79], [3.67, 5.42, 4.82], [2.4, 7.62, 4.82], [1.15, 1.08, 4.86], [-0.12, 3.27, 4.86], [8.68, 1.09, 4.82], [7.43, 3.25, 4.79], [6.18, 5.42, 4.82], [4.92, 7.61, 4.83], [1.14, 5.44, 4.83], [-0.13, 7.62, 4.82], [8.69, 5.43, 4.83], [1.15, 9.81, 4.83], [6.17, -1.83, 6.88], [4.93, 0.36, 6.89], [3.68, 2.53, 6.89], [9.96, -4.02, 6.89], [8.68, -1.83, 6.89], [7.42, 0.36, 6.89], [6.18, 2.53, 6.9], [4.92, 4.69, 6.89], [3.66, 6.88, 6.87], [2.42, 0.35, 6.88], [1.15, 2.54, 6.89], [-0.13, 4.72, 6.88], [8.68, 2.53, 6.89], [7.43, 4.69, 6.89], [6.17, 6.87, 6.88], [2.41, 4.71, 6.88], [1.14, 6.89, 6.87], [-0.12, 9.06, 6.88], [2.4, 9.07, 6.87], [7.41, -2.57, 8.91], [6.18, -0.39, 8.96], [4.93, 1.8, 8.99], [1.16, -0.4, 8.91], [-0.12, 1.8, 8.9], [8.68, -0.36, 8.93], [7.43, 1.81, 8.99], [6.17, 3.98, 8.99], [4.89, 6.15, 8.93], [3.68, -0.4, 8.93], [2.42, 1.8, 8.93], [1.15, 4.0, 8.91], [-0.11, 6.19, 8.93], [8.7, 3.98, 8.96], [7.42, 6.14, 8.93], [3.65, 3.98, 8.96], [2.4, 6.19, 8.92], [1.17, 8.33, 8.92], [3.64, 8.32, 8.92], [8.68, -3.27, 10.9], [7.48, -1.14, 10.97], [6.22, 1.04, 11.04], [1.17, 9.75, 10.92], [1.13, 1.06, 10.9], [-0.1, 3.25, 10.9], [8.76, 1.11, 11.0], [7.44, 3.31, 11.04], [6.11, 5.48, 11.0], [4.93, -1.2, 10.97], [3.65, 0.99, 11.0], [2.35, 3.22, 10.97], [1.16, 5.48, 10.92], [-0.05, 7.67, 10.97], [8.69, 5.49, 10.97], [4.87, 3.24, 11.04], [3.57, 5.46, 10.97], [4.87, 7.6, 10.92]], "top_of_the_easiest_route_A": [[8.03, 0.02, 22.65], [7.43, 5.4, 22.65], [6.18, 2.54, 22.6], [4.92, -0.33, 22.66], [6.81, -2.91, 22.71], [4.33, 5.06, 22.66], [3.08, 2.19, 22.65], [2.4, 7.62, 22.72], [1.15, 4.72, 22.71], [-0.12, 1.81, 22.71], [1.77, -0.74, 22.71], [-0.78, 7.24, 22.66], [6.22, -1.84, 0.75], [4.94, 0.29, 0.67], [3.61, 2.48, 0.67], [9.93, -3.97, 0.81], [8.74, -1.82, 0.81], [7.51, 0.34, 0.67], [6.18, 2.54, 0.63], [4.85, 4.73, 0.67], [3.63, 6.9, 0.78], [2.38, 0.31, 0.76], [1.13, 2.5, 0.81], [-0.06, 4.72, 0.76], [8.74, 2.59, 0.67], [7.41, 4.79, 0.67], [6.15, 6.94, 0.76], [2.37, 4.69, 0.75], [1.16, 6.92, 0.78], [-0.12, 9.12, 0.75], [2.41, 9.05, 0.78], [8.24, -1.8, 13.18], [7.63, 3.58, 13.3], [6.37, 0.75, 13.31], [5.12, -2.14, 13.21], [5.78, 6.14, 13.2], [4.53, 3.24, 13.31], [3.27, 0.39, 13.26], [2.64, 5.79, 13.2], [1.38, 2.91, 13.21], [0.1, -0.04, 13.18], [0.7, 8.33, 13.22], [-0.58, 5.44, 13.26], [8.06, -0.02, 14.84], [7.44, 5.44, 14.82], [6.18, 2.53, 14.9], [4.92, -0.37, 14.85], [6.8, -2.92, 14.79], [4.3, 5.07, 14.83], [3.03, 2.18, 14.85], [2.4, 7.62, 14.79], [1.14, 4.71, 14.8], [-0.12, 1.8, 14.77], [1.77, -0.73, 14.8], [-0.75, 7.25, 14.85], [8.28, -1.86, 16.36], [7.66, 3.65, 16.42], [6.39, 0.69, 16.43], [5.13, -2.22, 16.36], [5.77, 6.18, 16.37], [4.48, 3.28, 16.43], [3.22, 0.35, 16.39], [2.6, 5.81, 16.36], [1.32, 2.9, 16.36], [0.1, 0.01, 16.35], [0.74, 8.36, 16.36], [-0.53, 5.42, 16.39], [8.08, -0.03, 19.52], [7.45, 5.46, 19.52], [6.18, 2.53, 19.47], [4.9, -0.39, 19.52], [6.8, -2.9, 19.55], [4.29, 5.11, 19.52], [3.01, 2.17, 19.52], [2.4, 7.62, 19.56], [1.16, 4.71, 19.55], [-0.11, 1.81, 19.56], [1.76, -0.75, 19.55], [-0.72, 7.25, 19.52], [8.27, -1.82, 21.11], [7.65, 3.62, 21.04], [6.38, 0.72, 21.04], [5.12, -2.18, 21.11], [5.76, 6.17, 21.09], [4.51, 3.27, 21.04], [3.24, 0.36, 21.09], [2.62, 5.81, 21.11], [1.36, 2.9, 21.11], [0.1, -0.01, 21.11], [0.72, 8.34, 21.11], [-0.53, 5.44, 21.08], [7.46, -2.55, 2.81], [6.21, -0.36, 2.73], [4.93, 1.79, 2.7], [1.14, -0.37, 2.82], [-0.11, 1.8, 2.86], [8.72, -0.36, 2.78], [7.45, 1.82, 2.7], [6.17, 3.98, 2.7], [4.92, 6.15, 2.77], [3.68, -0.37, 2.77], [2.41, 1.78, 2.79], [1.15, 3.97, 2.81], [-0.12, 6.18, 2.76], [8.68, 4.0, 2.74], [7.42, 6.16, 2.79], [3.66, 3.95, 2.74], [2.41, 6.15, 2.78], [1.14, 8.36, 2.79], [3.68, 8.35, 2.79], [4.94, -1.1, 4.8], [3.68, 1.07, 4.82], [2.42, 3.24, 4.83], [8.7, -3.3, 4.87], [7.45, -1.1, 4.82], [6.19, 1.08, 4.79], [4.93, 3.24, 4.8], [3.68, 5.41, 4.82], [2.42, 7.61, 4.81], [1.16, 1.06, 4.87], [-0.1, 3.26, 4.85], [8.69, 1.08, 4.82], [7.43, 3.25, 4.8], [6.18, 5.41, 4.83], [4.93, 7.6, 4.83], [1.15, 5.43, 4.82], [-0.12, 7.61, 4.81], [8.69, 5.42, 4.84], [1.16, 9.79, 4.83], [6.19, -1.83, 6.85], [4.95, 0.34, 6.88], [3.68, 2.51, 6.9], [9.96, -4.04, 6.92], [8.72, -1.84, 6.88], [7.45, 0.35, 6.89], [6.19, 2.51, 6.9], [4.93, 4.68, 6.91], [3.69, 6.86, 6.86], [2.43, 0.32, 6.9], [1.16, 2.5, 6.9], [-0.1, 4.71, 6.87], [8.69, 2.53, 6.89], [7.44, 4.69, 6.92], [6.18, 6.86, 6.9], [2.42, 4.67, 6.86], [1.16, 6.87, 6.84], [-0.1, 9.04, 6.88], [2.43, 9.05, 6.85], [7.45, -2.53, 8.86], [6.21, -0.4, 8.96], [4.93, 1.75, 8.98], [1.16, -0.42, 8.93], [-0.13, 1.75, 8.96], [8.73, -0.37, 8.92], [7.46, 1.78, 8.98], [6.18, 3.92, 8.97], [4.93, 6.16, 9.03], [3.73, -0.45, 8.94], [2.42, 1.74, 8.95], [1.16, 3.95, 8.9], [-0.1, 6.18, 8.9], [8.7, 3.98, 8.97], [7.4, 6.16, 9.02], [3.67, 3.94, 8.96], [2.44, 6.12, 8.86], [1.18, 8.31, 8.87], [3.72, 8.29, 8.89], [7.57, -1.09, 10.95], [6.23, 0.99, 11.04], [1.2, 9.71, 10.9], [1.13, 1.0, 10.93], [-0.08, 3.21, 10.92], [8.81, 1.08, 11.0], [7.49, 3.2, 11.04], [6.1, 5.17, 11.02], [5.08, -1.33, 10.99], [3.68, 0.91, 11.01], [2.35, 3.16, 10.97], [1.18, 5.42, 10.88], [-0.04, 7.65, 10.96], [8.66, 5.48, 11.0], [4.84, 3.11, 11.04], [3.6, 5.36, 10.98], [2.46, 7.55, 10.84], [6.19, 7.46, 11.01]]}, "run_times": ["r²SCAN+rVV10 stresses of the perfect crystal, for its lattice, in the DFT code (1 atoms): 5 s on 16 vCPUs (AMD EPYC).", "search for forms and paths on the learned potential PET-MAD, 2 runs (185 to 187 atoms): 797 to 3,518 s each on 16 vCPUs (Intel Xeon).", "r²SCAN+rVV10 relaxations of forms, paths and saddles in the DFT code, 21 runs (185 to 187 atoms): 279 to 5,171 s each on 16 vCPUs (AMD EPYC, Intel Xeon).", "search for forms and paths on the learned potential PET-MAD, 14 runs (107 to 187 atoms): 2 to 2,472 s each on 8 vCPUs (AMD EPYC, Intel Xeon).", "r²SCAN+rVV10 single point, with a search for lower electronic states, in the DFT code, 23 runs (185 to 187 atoms): 1,169 to 6,520 s each on 16 vCPUs (AMD EPYC, Intel Xeon, Intel Xeon 6975P-C).", "rev-vdW-DF2 stresses of the perfect crystal, for its lattice, in the DFT code (1 atoms): 6 s on 16 vCPUs (AMD EPYC).", "rev-vdW-DF2 single point, with a search for lower electronic states, in the DFT code, 4 runs (185 to 187 atoms): 650 to 2,391 s each on 16 vCPUs (AMD EPYC, Intel Xeon).", "RPBE+D4 stresses of the perfect crystal, for its lattice, in the DFT code (1 atoms): 6 s on 16 vCPUs (AMD EPYC).", "RPBE+D4 single point, with a search for lower electronic states, in the DFT code, 3 runs (185 atoms): 645 to 1,539 s each on 16 vCPUs (AMD EPYC, Intel Xeon).", "r²SCAN+rVV10 single point, with a search for lower electronic states, in the DFT code, 2 runs (109 to 187 atoms): 39 to 49 s each on one H100.", "rev-vdW-DF2 single point, with a search for lower electronic states, in the DFT code (187 atoms): 29 s on one H100.", "RPBE+D4 single point, with a search for lower electronic states, in the DFT code, 2 runs (187 atoms): 28 s each on one H100.", "r²SCAN+rVV10 single point, with a search for lower electronic states, in the DFT code, 5 runs (107 to 186 atoms): 29 to 58 s each on one H200.", "rev-vdW-DF2 single point, with a search for lower electronic states, in the DFT code (186 atoms): 30 s on one H200.", "RPBE+D4 single point, with a search for lower electronic states, in the DFT code (186 atoms): 29 s on one H200.", "r²SCAN+rVV10 relaxations of forms, paths and saddles in the DFT code, 6 runs (107 to 109 atoms): 98 to 596 s each on 8 vCPUs (AMD EPYC).", "rev-vdW-DF2 single point, with a search for lower electronic states, in the DFT code, 5 runs (107 to 109 atoms): 475 to 555 s each on 8 vCPUs (AMD EPYC, Intel Xeon).", "RPBE+D4 single point, with a search for lower electronic states, in the DFT code, 5 runs (107 to 109 atoms): 415 to 601 s each on 8 vCPUs (AMD EPYC, Intel Xeon)."]}